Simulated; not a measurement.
{"series": "Ordered monolayers: R–SH → RS* + ½ H₂; bare Ti(0001); 3.37 molecules per nm²", "what_changes": "the tail", "about": "These values are gathered from the members' own records, and the series may have further members that aren't given here. A pair of members is compared in the methods that have both. The methods disagree on it if two put it in opposite orders, each by more than any stated margin, and it's otherwise too close to tell if one is within that margin. Signs are counted likewise. A percentage is null where the mean size is within the margin. Agreement between methods doesn't show that they're right.", "quantities": [{"quantity": "the energy of the equation, per molecule, in eV", "methods_and_checks": ["Plane-wave PAW DFT in VASP 6.6.1, at 0 K with no vibrations. rev-vdW-DF2 relaxed the structures, and r²SCAN+rVV10, optB88-vdW and BEEF-vdW are single points on those. These calculations missed our marks against measured monolayers, as their changes of work function are off by 69 to 87%, mostly too negative, and their energies are unchecked. A second, harder search of 55 random layers found a packing over 0.1 eV lower for 3 of them, by up to 0.3 eV (16%). It moved their changes of work function, which depend strongly on the packing, by about 0.14 eV (12%) on average, and by up to 1.6 eV."], "members": [{"member": "R = phenyl", "note": "A ring has leant over, and binds the metal through its own carbons, so its values are unlike an upright layer's, which in BEEF-vdW is often the lower. Another packing fell 0.63 eV a molecule lower in rev-vdW-DF2, as its S–C bond parted, so this layer may not last. A run with spin in rev-vdW-DF2, on the relaxations' k-points, kept 4.5 μB a cell, which the values leave out.", "rev-vdW-DF2": -4.43, "r²SCAN+rVV10": -4.95, "optB88-vdW": -4.36, "BEEF-vdW": -3.66}, {"member": "R = 1H,1H,2H,2H-perfluorodecyl", "note": "A run with spin in rev-vdW-DF2, on the relaxations' k-points, kept 2.3 μB a cell, which the values leave out.", "rev-vdW-DF2": -3.34, "r²SCAN+rVV10": -3.76, "optB88-vdW": -3.83, "BEEF-vdW": -3.13}], "agreement": {"margin": 0.1, "all methods": {"on_each_member's_sign": {"agree": 2, "disagree": 0}, "on_each_pair's_order": {"agree": 1, "disagree": 0}}, "r²SCAN+rVV10 against rev-vdW-DF2": {"on_each_member's_sign": {"agree": 2, "disagree": 0}, "on_each_pair's_order": {"agree": 1, "disagree": 0}, "mean_difference": -0.47, "mean_absolute_difference_as_percent_of_the_mean_size": 12.1, "mean_absolute_difference_in_changes_between_members_as_percent_of_their_mean_size": 9.2}, "optB88-vdW against rev-vdW-DF2": {"on_each_member's_sign": {"agree": 2, "disagree": 0}, "on_each_pair's_order": {"agree": 1, "disagree": 0}, "mean_difference": -0.21, "mean_absolute_difference_as_percent_of_the_mean_size": 7.2, "mean_absolute_difference_in_changes_between_members_as_percent_of_their_mean_size": 51.4}, "BEEF-vdW against rev-vdW-DF2": {"on_each_member's_sign": {"agree": 2, "disagree": 0}, "on_each_pair's_order": {"agree": 1, "disagree": 0}, "mean_difference": 0.49, "mean_absolute_difference_as_percent_of_the_mean_size": 12.6, "mean_absolute_difference_in_changes_between_members_as_percent_of_their_mean_size": 51.4}}}, {"quantity": "the change of work function, in eV", "methods_and_checks": ["Plane-wave PAW DFT in VASP 6.6.1, at 0 K with no vibrations. rev-vdW-DF2 relaxed the structures, and r²SCAN+rVV10, optB88-vdW and BEEF-vdW are single points on those. These calculations missed our marks against measured monolayers, as their changes of work function are off by 69 to 87%, mostly too negative, and their energies are unchecked. A second, harder search of 55 random layers found a packing over 0.1 eV lower for 3 of them, by up to 0.3 eV (16%). It moved their changes of work function, which depend strongly on the packing, by about 0.14 eV (12%) on average, and by up to 1.6 eV."], "members": [{"member": "R = phenyl", "note": "A ring has leant over, and binds the metal through its own carbons, so its values are unlike an upright layer's, which in BEEF-vdW is often the lower. Another packing fell 0.63 eV a molecule lower in rev-vdW-DF2, as its S–C bond parted, so this layer may not last. A run with spin in rev-vdW-DF2, on the relaxations' k-points, kept 4.5 μB a cell, which the values leave out.", "rev-vdW-DF2": -1.42, "r²SCAN+rVV10": -1.67, "optB88-vdW": -1.36, "BEEF-vdW": -1.25}, {"member": "R = 1H,1H,2H,2H-perfluorodecyl", "note": "A run with spin in rev-vdW-DF2, on the relaxations' k-points, kept 2.3 μB a cell, which the values leave out.", "rev-vdW-DF2": -1.46, "r²SCAN+rVV10": -1.73, "optB88-vdW": -1.44, "BEEF-vdW": -1.35}], "agreement": {"margin": 0.3, "all methods": {"on_each_member's_sign": {"agree": 2, "disagree": 0}, "on_each_pair's_order": {"agree": 0, "disagree": 0, "too_close_to_tell": 1}}, "r²SCAN+rVV10 against rev-vdW-DF2": {"on_each_member's_sign": {"agree": 2, "disagree": 0}, "on_each_pair's_order": {"agree": 0, "disagree": 0, "too_close_to_tell": 1}, "mean_difference": -0.26, "mean_absolute_difference_as_percent_of_the_mean_size": 18.1, "mean_absolute_difference_in_changes_between_members_as_percent_of_their_mean_size": null}, "optB88-vdW against rev-vdW-DF2": {"on_each_member's_sign": {"agree": 2, "disagree": 0}, "on_each_pair's_order": {"agree": 0, "disagree": 0, "too_close_to_tell": 1}, "mean_difference": 0.04, "mean_absolute_difference_as_percent_of_the_mean_size": 2.8, "mean_absolute_difference_in_changes_between_members_as_percent_of_their_mean_size": null}, "BEEF-vdW against rev-vdW-DF2": {"on_each_member's_sign": {"agree": 2, "disagree": 0}, "on_each_pair's_order": {"agree": 0, "disagree": 0, "too_close_to_tell": 1}, "mean_difference": 0.14, "mean_absolute_difference_as_percent_of_the_mean_size": 9.7, "mean_absolute_difference_in_changes_between_members_as_percent_of_their_mean_size": null}}}]}